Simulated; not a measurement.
{"formula": "Sr3Si2B6O16", "space_group": "P-1", "property": "phonon spectrum", "method": {"name": "harmonic phonons by finite displacements in r²SCAN", "program": "The DFT code for the forces and phonopy 4.13 for the interpolation, with our own scripts for the force constants and sums", "known_error": "In our tests of r²SCAN on insulators without moments, the highest optical frequency at Γ, without any longitudinal shift, was typically 1.3% from the measured one (91 crystals) and the entropy at 298 K 1.2% (62), with nine in ten within about 6 and 4%, but one soft polar mode was 30% too low."}, "notes": ["The force constants are from frozen waves at 12 distinct wavevectors, on a superlattice that is at least 14 Å across.", "The LO–TO splitting is from Born charges and ε∞ found by perturbation theory with r²SCAN.", "The optical frequencies at Γ are without the shift of the longitudinal modes.", "The sums over the modes are given whether or not the crystal survives to each temperature, and leave out anharmonicity and thermal expansion.", "An instability between the calculated wavevectors could be missed, as could a weak one to a uniform strain.", "The Debye temperature is that of a Debye spectrum with the same mean frequency, and can lie far from the usual one, which rests on the sound waves.", "The dispersion's lines are in the reciprocal axes of the conventional cell, and run from Γ up to the wave that doubles the primitive cell. A point with * is interpolated, which is least sure for the lowest branches, and can make a real mode imaginary. At ζ = 0 the longitudinal modes have their shift for that direction.", "Wavevectors q are in the reciprocal axes of the conventional cell.", "The remaining notes are on the crystal's structure and ground state.", "The gap in r²SCAN is typically 20 to 30% too narrow, by our tests."], "structure": {"cell": {"a": 4.943, "b": 7.312, "c": 8.329, "alpha": 76.55, "beta": 77.62, "gamma": 89.26}, "sites": [["Sr", "1a", 0, 0, 0], ["Sr", "2i", 0.0981, 0.5931, 0.7495], ["Si", "2i", 0.2894, 0.1855, 0.5538], ["B", "2i", 0.2775, 0.7434, 0.3068], ["B", "2i", 0.4667, 0.0867, 0.246], ["B", "2i", 0.4659, 0.3121, 0.9624], ["O", "2i", 0.0243, 0.3008, 0.6222], ["O", "2i", 0.1903, 0.3229, 0.9865], ["O", "2i", 0.2757, 0.1775, 0.363], ["O", "2i", 0.2866, 0.9794, 0.6822], ["O", "2i", 0.3332, 0.9352, 0.2039], ["O", "2i", 0.3628, 0.6109, 0.1963], ["O", "2i", 0.403, 0.7723, 0.909], ["O", "2i", 0.4226, 0.7069, 0.4483]], "relaxed_in": "r²SCAN", "starting_structure": "a guess, made by putting other elements into another crystal's structure, and relaxing or resizing it with learned potentials"}, "values": {"has_imaginary_modes": false, "highest_frequency_cm-1": 1456, "optical_frequencies_at_gamma_cm-1": [95, 100, 105, 120, 121, 124, 139, 151, 156, 156, 161, 173, 176, 195, 208, 217, 232, 246, 264, 271, 286, 288, 302, 303, 342, 347, 375, 378, 398, 405, 415, 419, 436, 451, 472, 488, 508, 528, 543, 552, 584, 594, 608, 623, 636, 642, 684, 687, 700, 747, 780, 783, 824, 847, 876, 886, 889, 896, 915, 916, 930, 931, 940, 944, 977, 987, 999, 1026, 1041, 1044, 1074, 1083, 1085, 1126, 1256, 1278, 1377, 1378], "highest_longitudinal_frequency_at_gamma_cm-1": 1446, "frequencies_at_zone_boundary_cm-1": {"q = (0, 1/2, 0)": [50, 72, 89, 99, 100, 111, 113, 113, 124, 134, 142, 147, 152, 170, 178, 185, 195, 208, 224, 234, 242, 271, 278, 288, 297, 303, 307, 348, 350, 369, 377, 396, 398, 407, 426, 433, 451, 468, 486, 510, 525, 544, 560, 585, 597, 606, 625, 640, 641, 684, 690, 719, 727, 785, 806, 824, 849, 875, 887, 893, 896, 912, 918, 928, 929, 944, 946, 978, 997, 1000, 1037, 1045, 1057, 1070, 1083, 1120, 1167, 1256, 1290, 1375, 1380], "q = (0, 0, 1/2)": [69, 70, 79, 98, 100, 110, 116, 122, 134, 136, 138, 149, 156, 160, 169, 191, 193, 218, 230, 237, 237, 254, 273, 275, 291, 298, 301, 341, 350, 353, 359, 412, 423, 424, 434, 440, 443, 463, 494, 503, 511, 544, 562, 595, 602, 612, 617, 639, 650, 685, 692, 701, 742, 773, 791, 831, 854, 876, 887, 889, 894, 915, 925, 930, 943, 945, 948, 975, 992, 1001, 1034, 1056, 1068, 1093, 1094, 1116, 1155, 1256, 1308, 1377, 1379], "q = (1/2, 0, 0)": [77, 89, 96, 113, 116, 119, 122, 135, 139, 144, 151, 154, 174, 189, 191, 207, 211, 230, 243, 249, 262, 277, 286, 297, 300, 307, 316, 329, 338, 363, 366, 384, 403, 413, 420, 440, 458, 481, 483, 507, 521, 528, 557, 585, 594, 602, 625, 648, 650, 671, 683, 686, 729, 766, 768, 823, 850, 861, 865, 891, 894, 915, 921, 936, 941, 944, 974, 1011, 1013, 1020, 1028, 1034, 1066, 1091, 1103, 1105, 1113, 1249, 1269, 1392, 1456], "q = (0, 1/2, 1/2)": [82, 84, 87, 98, 102, 109, 113, 116, 130, 135, 137, 153, 157, 165, 169, 193, 194, 218, 235, 236, 245, 264, 269, 273, 286, 304, 305, 338, 348, 353, 362, 410, 413, 415, 433, 439, 450, 458, 491, 504, 509, 544, 565, 590, 602, 609, 613, 635, 658, 686, 692, 711, 730, 774, 810, 831, 859, 879, 880, 893, 896, 916, 926, 929, 940, 946, 946, 974, 1007, 1009, 1033, 1051, 1067, 1071, 1079, 1122, 1143, 1244, 1300, 1375, 1381], "q = (1/2, 0, 1/2)": [82, 86, 104, 108, 115, 119, 126, 138, 141, 143, 147, 163, 163, 189, 190, 209, 223, 228, 233, 242, 248, 261, 287, 296, 298, 318, 330, 336, 346, 352, 377, 381, 390, 413, 427, 441, 460, 484, 495, 511, 518, 519, 533, 587, 602, 620, 620, 649, 651, 662, 684, 688, 740, 776, 780, 804, 810, 851, 882, 890, 907, 909, 915, 931, 948, 951, 973, 995, 1018, 1020, 1046, 1056, 1057, 1091, 1095, 1110, 1111, 1254, 1269, 1392, 1450], "q = (1/2, 1/2, 1/2)": [85, 99, 103, 109, 114, 118, 123, 127, 136, 145, 146, 170, 172, 184, 186, 224, 225, 232, 242, 242, 259, 262, 265, 289, 301, 325, 329, 330, 345, 355, 371, 384, 390, 409, 432, 436, 456, 484, 499, 507, 518, 520, 533, 590, 606, 611, 620, 640, 649, 666, 687, 700, 721, 779, 789, 810, 813, 850, 868, 891, 909, 910, 913, 932, 946, 967, 972, 1003, 1005, 1037, 1042, 1052, 1069, 1081, 1085, 1104, 1113, 1253, 1270, 1406, 1430], "q = (1/2, 1/2, 0)": [94, 96, 101, 103, 114, 121, 122, 132, 132, 135, 156, 157, 184, 185, 190, 207, 212, 239, 244, 254, 260, 278, 281, 295, 299, 317, 323, 323, 332, 362, 368, 376, 406, 410, 418, 442, 454, 474, 488, 510, 521, 530, 550, 585, 590, 604, 627, 642, 653, 669, 685, 704, 719, 756, 782, 823, 838, 858, 868, 890, 893, 915, 916, 935, 941, 957, 974, 999, 1012, 1015, 1044, 1054, 1075, 1084, 1095, 1106, 1108, 1251, 1267, 1405, 1434]}, "dispersion_cm-1": {"(ζ, 0, 0)": {"ζ = 0": [0, 0, 0, 95, 100, 105, 120, 122, 127, 140, 151, 156, 159, 172, 176, 185, 195, 217, 218, 232, 248, 264, 271, 286, 288, 302, 304, 342, 347, 375, 378, 398, 408, 415, 420, 436, 455, 480, 488, 508, 534, 543, 555, 585, 594, 608, 623, 638, 642, 684, 687, 700, 747, 780, 783, 824, 853, 881, 886, 896, 904, 915, 917, 931, 933, 944, 977, 986, 999, 1025, 1041, 1044, 1052, 1075, 1084, 1085, 1126, 1256, 1278, 1377, 1445], "ζ = 1/4": [60, 71, 97, 102, 113, 113, 118, 126, 130, 142, 144, 155, 159, 181, 196, 199, 206, 226, 232, 245, 258, 260, 275, 285, 294, 300, 316, 331, 345, 364, 375, 386, 399, 408, 421, 440, 462, 481, 484, 508, 523, 549, 554, 584, 595, 601, 628, 641, 648, 677, 686, 693, 738, 768, 782, 817, 847, 875, 881, 890, 897, 914, 923, 933, 936, 943, 975, 998, 1010, 1029, 1032, 1036, 1058, 1080, 1090, 1100, 1122, 1253, 1273, 1385, 1451], "ζ = 1/2": [77, 89, 96, 113, 116, 119, 122, 135, 139, 144, 151, 154, 174, 189, 191, 207, 211, 230, 243, 249, 262, 277, 286, 297, 300, 307, 316, 329, 338, 363, 366, 384, 403, 413, 420, 440, 458, 481, 483, 507, 521, 528, 557, 585, 594, 602, 625, 648, 650, 671, 683, 686, 729, 766, 768, 823, 850, 861, 865, 891, 894, 915, 921, 936, 941, 944, 974, 1011, 1013, 1020, 1028, 1034, 1066, 1091, 1103, 1105, 1113, 1249, 1269, 1392, 1456]}, "(0, ζ, 0)": {"ζ = 0": [0, 0, 0, 95, 102, 105, 120, 121, 137, 143, 151, 156, 156, 166, 176, 183, 195, 208, 217, 232, 255, 264, 281, 286, 292, 302, 304, 342, 347, 375, 379, 398, 405, 415, 419, 436, 455, 472, 488, 508, 529, 543, 559, 584, 594, 609, 623, 641, 642, 684, 687, 700, 747, 783, 804, 824, 848, 878, 886, 892, 896, 915, 918, 930, 931, 940, 944, 977, 997, 999, 1036, 1044, 1046, 1078, 1085, 1126, 1168, 1256, 1292, 1377, 1378], "ζ = 1/4*": [32, 44, 67, 90, 105, 109, 112, 122, 129, 139, 141, 151, 162, 173, 174, 183, 195, 207, 221, 232, 250, 267, 279, 285, 295, 300, 308, 345, 348, 373, 377, 397, 401, 411, 423, 434, 453, 469, 487, 509, 527, 544, 560, 585, 595, 607, 624, 639, 642, 684, 688, 706, 740, 784, 805, 824, 849, 877, 886, 892, 896, 913, 918, 929, 930, 942, 945, 978, 996, 1001, 1038, 1044, 1050, 1076, 1084, 1123, 1168, 1256, 1291, 1376, 1379], "ζ = 1/2": [50, 72, 89, 99, 100, 111, 113, 113, 124, 134, 142, 147, 152, 170, 178, 185, 195, 208, 224, 234, 242, 271, 278, 288, 297, 303, 307, 348, 350, 369, 377, 396, 398, 407, 426, 433, 451, 468, 486, 510, 525, 544, 560, 585, 597, 606, 625, 640, 641, 684, 690, 719, 727, 785, 806, 824, 849, 875, 887, 893, 896, 912, 918, 928, 929, 944, 946, 978, 997, 1000, 1037, 1045, 1057, 1070, 1083, 1120, 1167, 1256, 1290, 1375, 1380]}, "(0, 0, ζ)": {"ζ = 0": [0, 0, 0, 95, 104, 105, 120, 121, 125, 151, 153, 156, 159, 163, 176, 184, 195, 208, 217, 232, 247, 264, 276, 286, 289, 302, 303, 342, 347, 375, 380, 398, 405, 415, 424, 436, 452, 477, 488, 508, 528, 543, 552, 588, 594, 619, 623, 641, 642, 684, 688, 701, 747, 780, 783, 824, 849, 877, 886, 893, 896, 915, 916, 931, 936, 944, 977, 984, 991, 999, 1041, 1044, 1059, 1082, 1085, 1126, 1163, 1256, 1308, 1377, 1379], "ζ = 1/4*": [35, 49, 72, 91, 105, 109, 115, 119, 127, 141, 143, 158, 160, 162, 164, 192, 196, 213, 230, 235, 247, 251, 266, 283, 284, 300, 314, 343, 348, 354, 375, 408, 409, 422, 429, 441, 448, 467, 495, 504, 516, 547, 557, 589, 600, 616, 618, 640, 647, 684, 689, 701, 744, 775, 788, 828, 852, 877, 883, 893, 896, 914, 923, 931, 938, 943, 964, 977, 987, 1010, 1037, 1045, 1066, 1086, 1090, 1122, 1159, 1256, 1308, 1377, 1379], "ζ = 1/2": [69, 70, 79, 98, 100, 110, 116, 122, 134, 136, 138, 149, 156, 160, 169, 191, 193, 218, 230, 237, 237, 254, 273, 275, 291, 298, 301, 341, 350, 353, 359, 412, 423, 424, 434, 440, 443, 463, 494, 503, 511, 544, 562, 595, 602, 612, 617, 639, 650, 685, 692, 701, 742, 773, 791, 831, 854, 876, 887, 889, 894, 915, 925, 930, 943, 945, 948, 975, 992, 1001, 1034, 1056, 1068, 1093, 1094, 1116, 1155, 1256, 1308, 1377, 1379]}}, "density_of_states": {"bin_width_cm-1": 100, "percent_of_modes": [4, 16, 11, 9, 8, 7, 9, 4, 7, 9, 8, 3, 2, 2, 1]}, "mean_frequency_cm-1": 578, "mean_frequency_by_element_cm-1": {"Sr": 130, "Si": 605, "B": 863, "O": 552}, "debye_temperature_of_the_mean_frequency_K": 1109, "widest_gap_cm-1": 76, "branch_groups": [{"branches": 43, "range_cm-1": [0, 565], "kinetic_energy_percent": {"O": 64, "Sr": 21}}, {"branches": 10, "range_cm-1": [582, 747], "kinetic_energy_percent": {"O": 74, "B": 21}}, {"branches": 24, "range_cm-1": [755, 1168], "kinetic_energy_percent": {"O": 49, "B": 41}}, {"branches": 1, "range_cm-1": [1244, 1256], "kinetic_energy_percent": {"B": 65, "O": 34}}, {"branches": 1, "range_cm-1": [1267, 1314], "kinetic_energy_percent": {"B": 66, "O": 33}}, {"branches": 2, "range_cm-1": [1375, 1456], "kinetic_energy_percent": {"B": 71, "O": 29}}], "zero_point_energy_meV_per_atom": 107.5, "vibrational_free_energy_meV_per_atom": {"50 K": 107, "100 K": 106, "200 K": 100, "298 K": 89, "600 K": 27, "1000 K": -105}, "vibrational_entropy_J_per_K_mol_atoms": {"50 K": 0.8, "100 K": 3.2, "200 K": 8.5, "298 K": 13.4, "600 K": 25.8, "1000 K": 37.0}, "isochoric_heat_capacity_J_per_K_mol_atoms": {"50 K": 1.9, "100 K": 5.3, "200 K": 10.4, "298 K": 14.3, "600 K": 20.6, "1000 K": 23.1}, "isochoric_specific_heat_at_298_K_J_per_g_K": 0.604, "mean_on_site_force_constant_N_per_m": {"Sr": 106, "Si": 773, "B": 543, "O": 382}, "rms_displacement_along_one_axis_at_298_K_Å": {"Sr": 0.083, "Si": 0.064, "B": 0.07, "O": 0.082}, "rms_displacement_along_one_axis_at_0_K_Å": {"Sr": 0.041, "Si": 0.04, "B": 0.051, "O": 0.054}, "rms_displacement_by_axis_at_298_K_Å": {"Sr": {"a": 0.084, "b": 0.083, "c": 0.082}, "Si": {"a": 0.06, "b": 0.071, "c": 0.06}, "B": {"a": 0.071, "b": 0.072, "c": 0.069}, "O": {"a": 0.08, "b": 0.086, "c": 0.082}}}, "ground_state": {"method": "r²SCAN", "program": "dft", "energy_above_hull_meV_per_atom": 0, "magnetic_order": "none"}, "notes_on_the_results": {"notes": ["The zone's boundary is listed only where a wave doubles the cell. The softest mode there has 41% of its kinetic energy on O and 40% on Sr. Sr moves furthest."]}, "run_times": {"this_property": ["r²SCAN single point, 543 runs: from 6 s (27 atoms, 64 k-points) to 4.3 min (108 atoms, 16 k-points) on 16 vCPUs, summing to 6.4 h.", "r²SCAN DFPT permittivity and Born charges with their ground state (27 atoms, 40 k-points, further k-points of its own for the field's response): 15 s on 16 vCPUs (AMD EPYC).", "phonopy, phonon spectrum and thermal properties from given force constants (27 atoms): 14 s on 4 vCPUs (AMD EPYC).", "phonopy, phonon density of states from given force constants (27 atoms): 6 s on 4 vCPUs (AMD EPYC).", "phonopy, phonon dispersion from given force constants (27 atoms): 2 s on 4 vCPUs (AMD EPYC).", "Together these used 103 vCPU-hours."]}}